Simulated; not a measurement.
{"series": "Adsorption of trimethylsilyl compounds, Me3SiX, on amorphous Al₂O₃ with 7.2 F per nm²", "what_changes": "the group X", "about": "These values are gathered from the members' own records, and the series may have further members that aren't given here. A pair of members is compared in the methods that have both. The methods disagree on it if two put it in opposite orders, each by more than any stated margin, and it's otherwise too close to tell if one is within that margin. Signs are counted likewise. A percentage is null where the mean size is within the margin. Agreement between methods doesn't show that they're right.", "quantities": [{"quantity": "adsorption energy, in eV", "methods_and_checks": ["Plane-wave PAW DFT, with one adsorbate in a periodic slab's cell. A learned potential proposed the poses, r²SCAN+rVV10 relaxed the best, and the other functionals took its lowest structure, which they relaxed again on metals and left as it was elsewhere, so another form may be lower in them. Each value is for the lowest structure found in which the adsorbate stays whole, counted from the clean slab and the free adsorbate, and is negative for binding. A member that reacted in every start, or in effect in its lowest structure, is missing. Reactions weren't searched for and no barrier was calculated, so a member with no remark on a lower product may be only metastable too. Members can also differ in their cell, as each one's coverage shows, and unlike surfaces in their slab's thickness and in how fully they're ended."], "members": [{"member": "SiHMe3", "note": "0.9 per nm²; H bonded to the surface's Al at 1.82 Å; counted from a metastable form of the clean slab; its class is unchecked against measurements", "r²SCAN+rVV10": -0.91, "rev-vdW-DF2": -0.84, "RPBE-D3": -0.88, "HSE06-D3": -1.0, "ωB97M-V": -0.89}, {"member": "SiMe4", "note": "0.9 per nm²; C partly bonded to the surface's Al at 2.61 Å; counted from a metastable form of the clean slab; its class is unchecked against measurements", "r²SCAN+rVV10": -0.59, "rev-vdW-DF2": -0.51, "RPBE-D3": -0.59, "HSE06-D3": -0.7, "ωB97M-V": -0.62}, {"member": "SiMe3Cl", "note": "0.9 per nm²; Cl bonded to the surface's Al at 2.46 Å; counted from a metastable form of the clean slab; its class is unchecked against measurements", "r²SCAN+rVV10": -1.01, "rev-vdW-DF2": -0.91, "RPBE-D3": -0.9, "HSE06-D3": -1.08, "ωB97M-V": -1.03}, {"member": "SiMe3(NMe2)", "note": "0.9 per nm²; N bonded to the surface's Al at 2.02 Å, with 1 Al–O bond of the slab opened; counted from a metastable form of the clean slab; its class is unchecked against measurements", "r²SCAN+rVV10": -1.91, "rev-vdW-DF2": -1.76, "RPBE-D3": -1.83, "HSE06-D3": -1.92, "ωB97M-V": -2.0}, {"member": "SiMe3(NHSiMe3)", "note": "0.5 per nm²; N bonded to the surface's Al at 2.00 Å, with 1 Al–O and 1 Al–F bonds of the slab opened; counted from a metastable form of the clean slab; its class is unchecked against measurements", "r²SCAN+rVV10": -1.72, "rev-vdW-DF2": -1.64, "RPBE-D3": -1.8, "HSE06-D3": -1.86, "ωB97M-V": -1.81}], "agreement": {"margin": 0.05, "all methods": {"on_each_member's_sign": {"agree": 5, "disagree": 0}, "on_each_pair's_order": {"agree": 8, "disagree": 0, "too_close_to_tell": 2}}, "rev-vdW-DF2 against r²SCAN+rVV10": {"on_each_member's_sign": {"agree": 5, "disagree": 0}, "on_each_pair's_order": {"agree": 10, "disagree": 0}, "mean_difference": 0.096, "mean_absolute_difference_as_percent_of_the_mean_size": 7.8, "mean_absolute_difference_in_changes_between_members_as_percent_of_their_mean_size": 5.2}, "RPBE-D3 against r²SCAN+rVV10": {"on_each_member's_sign": {"agree": 5, "disagree": 0}, "on_each_pair's_order": {"agree": 8, "disagree": 0, "too_close_to_tell": 2}, "mean_difference": 0.028, "mean_absolute_difference_as_percent_of_the_mean_size": 4.9, "mean_absolute_difference_in_changes_between_members_as_percent_of_their_mean_size": 13.3}, "HSE06-D3 against r²SCAN+rVV10": {"on_each_member's_sign": {"agree": 5, "disagree": 0}, "on_each_pair's_order": {"agree": 10, "disagree": 0}, "mean_difference": -0.084, "mean_absolute_difference_as_percent_of_the_mean_size": 6.8, "mean_absolute_difference_in_changes_between_members_as_percent_of_their_mean_size": 8.7}, "ωB97M-V against r²SCAN+rVV10": {"on_each_member's_sign": {"agree": 5, "disagree": 0}, "on_each_pair's_order": {"agree": 10, "disagree": 0}, "mean_difference": -0.042, "mean_absolute_difference_as_percent_of_the_mean_size": 4.1, "mean_absolute_difference_in_changes_between_members_as_percent_of_their_mean_size": 8.4}}}]}